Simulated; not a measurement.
{"formula": "BeS", "space_group": "R3m", "property": "band gap", "method": {"name": "HSE06, without phonons or spin–orbit coupling, but for the values that name the coupling", "program": "dft"}, "notes": ["Coordinates of k are in the reciprocal axes of the conventional cell."], "values": {"band_gap_eV": 4.1, "gap_type": "indirect", "valence_top_at": "Γ", "conduction_bottom_at": "zone-boundary point k = (0, 0.5, 1)", "least_direct_gap_eV": 5.22, "least_direct_gap_at": "zone-boundary point k = (0, 0.5, 1)", "band_gap_with_spin_orbit_eV": 4.07}, "measured": ["Measured on BeS (F-43m): band gap 5.5 eV."], "structure": {"cell": {"a": 3.442, "c": 168.76}, "sites": [["Be", "3a", 0, 0, 0], ["Be", "3a", 0, 0, 0.0334], ["Be", "3a", 0, 0, 0.0668], ["Be", "3a", 0, 0, 0.1168], ["Be", "3a", 0, 0, 0.1668], ["Be", "3a", 0, 0, 0.2167], ["Be", "3a", 0, 0, 0.2667], ["Be", "3a", 0, 0, 0.3167], ["Be", "3a", 0, 0, 0.3834], ["Be", "3a", 0, 0, 0.4335], ["Be", "3a", 0, 0, 0.4834], ["Be", "3a", 0, 0, 0.5334], ["Be", "3a", 0, 0, 0.5834], ["Be", "3a", 0, 0, 0.6334], ["Be", "3a", 0, 0, 0.6834], ["Be", "3a", 0, 0, 0.7501], ["Be", "3a", 0, 0, 0.8001], ["Be", "3a", 0, 0, 0.8501], ["Be", "3a", 0, 0, 0.9001], ["Be", "3a", 0, 0, 0.95], ["S", "3a", 0, 0, 0.0125], ["S", "3a", 0, 0, 0.0459], ["S", "3a", 0, 0, 0.0793], ["S", "3a", 0, 0, 0.1293], ["S", "3a", 0, 0, 0.1793], ["S", "3a", 0, 0, 0.2292], ["S", "3a", 0, 0, 0.2792], ["S", "3a", 0, 0, 0.3292], ["S", "3a", 0, 0, 0.396], ["S", "3a", 0, 0, 0.446], ["S", "3a", 0, 0, 0.4959], ["S", "3a", 0, 0, 0.5459], ["S", "3a", 0, 0, 0.5959], ["S", "3a", 0, 0, 0.6458], ["S", "3a", 0, 0, 0.6959], ["S", "3a", 0, 0, 0.7626], ["S", "3a", 0, 0, 0.8126], ["S", "3a", 0, 0, 0.8626], ["S", "3a", 0, 0, 0.9126], ["S", "3a", 0, 0, 0.9625]], "relaxed_in": "r²SCAN", "starting_structure": "a guess, made by putting other elements into another crystal's structure, and relaxing or resizing it with learned potentials"}, "ground_state": {"method": "r²SCAN", "program": "dft", "energy_above_hull_meV_per_atom": 0, "band_gap_eV": 3.6, "magnetic_order": "none"}, "notes_on_the_results": {"notes": ["The gap with spin–orbit coupling is HSE06's, less the 0.03 eV that the coupling takes from the gap in r²SCAN on this structure."], "on_the_method": {"known_error": "In our tests on crystals other than halides to which it gave 4 to 6 eV, HSE06 missed 14 measured band gaps by 0.4 eV on average, nearly always too narrow, and 28 edges of absorption by as much, either way."}}, "run_times": {"this_property": ["HSE06 single point with band energies (40 atoms, 49 k-points, bands at 1 k-point): 88 s on 32 vCPUs (AMD EPYC).", "r²SCAN+SOC single point with band energies (40 atoms, 49 k-points, with a search for the band edges): 11 min on 16 vCPUs (AMD EPYC).", "Together these used 3.8 vCPU-hours.", "Of these, the runs added for a study of the band edges with spin–orbit coupling used 3.0 vCPU-hours."]}}